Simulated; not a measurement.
{"series": "Vacancies, alone or with a guest, diffusing along the coincidence interface of B20 CoSi(001) with Ru(0001)", "what_changes": "the moving element", "about": "These values are gathered from the members' own records, and the series may have further members that aren't given here. A pair of members is compared in the methods that have both. The methods disagree on it if two put it in opposite orders, each by more than any stated margin, and it's otherwise too close to tell if one is within that margin. Signs are counted likewise. A percentage is null where the mean size is within the margin. Agreement between methods doesn't show that they're right.", "quantities": [{"quantity": "migration barrier in the easiest direction, in eV", "methods_and_checks": ["r²SCAN forms and saddles in the DFT code, from a learned potential's search, with the other methods as single points on those structures, scaled to their own lattices. They're at 0 K, with one defect in a small periodic cell. Each migration barrier counts from the lowest state in its own cell, so an interface that binds the mover can have a higher one than the crystal and still carry more. A migration barrier leaves out the cost of forming the defect. Antisites weren't sought beside a guest, while one of the host's own defects stands for any small group that was found with that atom less or more. Guests weren't tried inside the liner or cap. This sort missed its lab check, of activation energies along wires' interfaces. Differences between liners or caps were off by 0.39 eV, or 128% of their measured size. Real liners and caps are often amorphous, and ours are crystals."], "members": [{"member": "the Si vacancy", "note": "At the interface its lowest form is Co on Si and an empty site of Co, which in r²SCAN is 0.41 eV under the lowest listed one with no antisite. For the Si vacancy, at the interface: in r²SCAN, the cell without the defect is magnetic, which may be an artefact. For the Si vacancy, at the interface: the final single point at its lowest form is magnetic, which lowers it by 0.67 eV in r²SCAN and 0.06 eV in RPBE, and it wasn't relaxed in that state. For the Si vacancy, at the interface: the final single point at its highest point along [100] is magnetic, which lowers it by 0.51 eV in r²SCAN, and it wasn't relaxed in that state. r²SCAN gives CoSi moments here that are probably that functional's error, and which have moved its values at such interfaces by up to about 30%. So the other methods are the better guide.", "r²SCAN": 1.52, "PBEsol": 1.5, "RPBE": 1.3}, {"member": "the Co vacancy", "note": "For the Co vacancy, at the interface: in r²SCAN, the cell without the defect is magnetic, which may be an artefact. For the Co vacancy, at the interface: the final single point at its lowest form is magnetic, which lowers it by 0.28 eV in r²SCAN, and it wasn't relaxed in that state. For the Co vacancy, at the interface: the final single point at its highest point along [100] is magnetic, which lowers it by 0.37 eV in r²SCAN, and it wasn't relaxed in that state. r²SCAN gives CoSi moments here that are probably that functional's error, and which have moved its values at such interfaces by up to about 30%. So the other methods are the better guide.", "r²SCAN": 2.39, "PBEsol": 2.6, "RPBE": 2.27}], "agreement": {"margin": 0.05, "all methods": {"on_each_member's_sign": {"agree": 2, "disagree": 0}, "on_each_pair's_order": {"agree": 1, "disagree": 0}}, "PBEsol against r²SCAN": {"on_each_member's_sign": {"agree": 2, "disagree": 0}, "on_each_pair's_order": {"agree": 1, "disagree": 0}, "mean_difference": 0.095, "mean_absolute_difference_as_percent_of_the_mean_size": 5.9, "mean_absolute_difference_in_changes_between_members_as_percent_of_their_mean_size": 26.4}, "RPBE against r²SCAN": {"on_each_member's_sign": {"agree": 2, "disagree": 0}, "on_each_pair's_order": {"agree": 1, "disagree": 0}, "mean_difference": -0.17, "mean_absolute_difference_as_percent_of_the_mean_size": 8.7, "mean_absolute_difference_in_changes_between_members_as_percent_of_their_mean_size": 11.5}}}, {"quantity": "segregation energy of the lowest state, in eV (negative where it's bound)", "methods_and_checks": ["r²SCAN forms and saddles in the DFT code, from a learned potential's search, with the other methods as single points on those structures, scaled to their own lattices. They're at 0 K, with one defect in a small periodic cell. Each migration barrier counts from the lowest state in its own cell, so an interface that binds the mover can have a higher one than the crystal and still carry more. A migration barrier leaves out the cost of forming the defect. Antisites weren't sought beside a guest, while one of the host's own defects stands for any small group that was found with that atom less or more. Guests weren't tried inside the liner or cap. This sort missed its lab check, of activation energies along wires' interfaces. Differences between liners or caps were off by 0.39 eV, or 128% of their measured size. Real liners and caps are often amorphous, and ours are crystals. "], "members": [{"member": "the Si vacancy", "note": "At the interface its lowest form is Co on Si and an empty site of Co, which in r²SCAN is 0.41 eV under the lowest listed one with no antisite. For the Si vacancy, at the interface: in r²SCAN, the cell without the defect is magnetic, which may be an artefact. For the Si vacancy, at the interface: the final single point at its lowest form is magnetic, which lowers it by 0.67 eV in r²SCAN and 0.06 eV in RPBE, and it wasn't relaxed in that state. For the Si vacancy, at the interface: the final single point at its highest point along [100] is magnetic, which lowers it by 0.51 eV in r²SCAN, and it wasn't relaxed in that state. For the Si vacancy, in the perfect crystal: the final single point at its lowest form is magnetic, which lowers it by 0.19 eV in r²SCAN, and it wasn't relaxed in that state. For the Si vacancy, in the perfect crystal: the final single point at its highest point in any direction is magnetic, which lowers it by 0.16 eV in r²SCAN, and it wasn't relaxed in that state. r²SCAN gives CoSi moments here that are probably that functional's error, and which have moved its values at such interfaces by up to about 30%. So the other methods are the better guide.", "r²SCAN": -0.9, "PBEsol": -0.86, "RPBE": -0.7}, {"member": "the Co vacancy", "note": "For the Co vacancy, at the interface: in r²SCAN, the cell without the defect is magnetic, which may be an artefact. For the Co vacancy, at the interface: the final single point at its lowest form is magnetic, which lowers it by 0.28 eV in r²SCAN, and it wasn't relaxed in that state. For the Co vacancy, at the interface: the final single point at its highest point along [100] is magnetic, which lowers it by 0.37 eV in r²SCAN, and it wasn't relaxed in that state. For the Co vacancy, in the perfect crystal: the final single point at its highest point in any direction may be in another electronic state than the one that was relaxed, or differ by its mesh. Its largest force is 0.56 eV/Å. r²SCAN gives CoSi moments here that are probably that functional's error, and which have moved its values at such interfaces by up to about 30%. So the other methods are the better guide.", "r²SCAN": -0.66, "PBEsol": -0.69, "RPBE": -0.64}], "agreement": {"margin": 0.05, "all methods": {"on_each_member's_sign": {"agree": 2, "disagree": 0}, "on_each_pair's_order": {"agree": 1, "disagree": 0}}, "PBEsol against r²SCAN": {"on_each_member's_sign": {"agree": 2, "disagree": 0}, "on_each_pair's_order": {"agree": 1, "disagree": 0}, "mean_difference": 0.005, "mean_absolute_difference_as_percent_of_the_mean_size": 4.5, "mean_absolute_difference_in_changes_between_members_as_percent_of_their_mean_size": 29.2}, "RPBE against r²SCAN": {"on_each_member's_sign": {"agree": 2, "disagree": 0}, "on_each_pair's_order": {"agree": 1, "disagree": 0}, "mean_difference": 0.11, "mean_absolute_difference_as_percent_of_the_mean_size": 14.1, "mean_absolute_difference_in_changes_between_members_as_percent_of_their_mean_size": 75.0}}}, {"quantity": "migration barrier in the easiest direction less the perfect crystal's, in eV", "methods_and_checks": ["r²SCAN forms and saddles in the DFT code, from a learned potential's search, with the other methods as single points on those structures, scaled to their own lattices. They're at 0 K, with one defect in a small periodic cell. Each migration barrier counts from the lowest state in its own cell, so an interface that binds the mover can have a higher one than the crystal and still carry more. A migration barrier leaves out the cost of forming the defect. Antisites weren't sought beside a guest, while one of the host's own defects stands for any small group that was found with that atom less or more. Guests weren't tried inside the liner or cap. This sort missed its lab check, of activation energies along wires' interfaces. Differences between liners or caps were off by 0.39 eV, or 128% of their measured size. Real liners and caps are often amorphous, and ours are crystals."], "members": [{"member": "the Si vacancy", "note": "At the interface its lowest form is Co on Si and an empty site of Co, which in r²SCAN is 0.41 eV under the lowest listed one with no antisite. For the Si vacancy, at the interface: in r²SCAN, the cell without the defect is magnetic, which may be an artefact. For the Si vacancy, at the interface: the final single point at its lowest form is magnetic, which lowers it by 0.67 eV in r²SCAN and 0.06 eV in RPBE, and it wasn't relaxed in that state. For the Si vacancy, at the interface: the final single point at its highest point along [100] is magnetic, which lowers it by 0.51 eV in r²SCAN, and it wasn't relaxed in that state. For the Si vacancy, in the perfect crystal: the final single point at its lowest form is magnetic, which lowers it by 0.19 eV in r²SCAN, and it wasn't relaxed in that state. For the Si vacancy, in the perfect crystal: the final single point at its highest point in any direction is magnetic, which lowers it by 0.16 eV in r²SCAN, and it wasn't relaxed in that state. r²SCAN gives CoSi moments here that are probably that functional's error, and which have moved its values at such interfaces by up to about 30%. So the other methods are the better guide.", "r²SCAN": 0.45, "PBEsol": 0.47, "RPBE": 0.38}, {"member": "the Co vacancy", "note": "For the Co vacancy, at the interface: in r²SCAN, the cell without the defect is magnetic, which may be an artefact. For the Co vacancy, at the interface: the final single point at its lowest form is magnetic, which lowers it by 0.28 eV in r²SCAN, and it wasn't relaxed in that state. For the Co vacancy, at the interface: the final single point at its highest point along [100] is magnetic, which lowers it by 0.37 eV in r²SCAN, and it wasn't relaxed in that state. For the Co vacancy, in the perfect crystal: the final single point at its highest point in any direction may be in another electronic state than the one that was relaxed, or differ by its mesh. Its largest force is 0.56 eV/Å. r²SCAN gives CoSi moments here that are probably that functional's error, and which have moved its values at such interfaces by up to about 30%. So the other methods are the better guide.", "r²SCAN": -1.01, "PBEsol": -0.71, "RPBE": -0.75}], "agreement": {"margin": 0.05, "all methods": {"on_each_member's_sign": {"agree": 2, "disagree": 0}, "on_each_pair's_order": {"agree": 1, "disagree": 0}}, "PBEsol against r²SCAN": {"on_each_member's_sign": {"agree": 2, "disagree": 0}, "on_each_pair's_order": {"agree": 1, "disagree": 0}, "mean_difference": 0.16, "mean_absolute_difference_as_percent_of_the_mean_size": 21.9, "mean_absolute_difference_in_changes_between_members_as_percent_of_their_mean_size": 19.2}, "RPBE against r²SCAN": {"on_each_member's_sign": {"agree": 2, "disagree": 0}, "on_each_pair's_order": {"agree": 1, "disagree": 0}, "mean_difference": 0.095, "mean_absolute_difference_as_percent_of_the_mean_size": 22.6, "mean_absolute_difference_in_changes_between_members_as_percent_of_their_mean_size": 22.6}}}, {"quantity": "activation energy of that mover's dilute flux in the easiest direction less the perfect crystal's, in eV (with the segregation energy counted)", "methods_and_checks": ["r²SCAN forms and saddles in the DFT code, from a learned potential's search, with the other methods as single points on those structures, scaled to their own lattices. They're at 0 K, with one defect in a small periodic cell. Each migration barrier counts from the lowest state in its own cell, so an interface that binds the mover can have a higher one than the crystal and still carry more. A migration barrier leaves out the cost of forming the defect. Antisites weren't sought beside a guest, while one of the host's own defects stands for any small group that was found with that atom less or more. Guests weren't tried inside the liner or cap. This sort missed its lab check, of activation energies along wires' interfaces. Differences between liners or caps were off by 0.39 eV, or 128% of their measured size. Real liners and caps are often amorphous, and ours are crystals. "], "members": [{"member": "the Si vacancy", "note": "At the interface its lowest form is Co on Si and an empty site of Co, which in r²SCAN is 0.41 eV under the lowest listed one with no antisite. For the Si vacancy, at the interface: in r²SCAN, the cell without the defect is magnetic, which may be an artefact. For the Si vacancy, at the interface: the final single point at its lowest form is magnetic, which lowers it by 0.67 eV in r²SCAN and 0.06 eV in RPBE, and it wasn't relaxed in that state. For the Si vacancy, at the interface: the final single point at its highest point along [100] is magnetic, which lowers it by 0.51 eV in r²SCAN, and it wasn't relaxed in that state. For the Si vacancy, in the perfect crystal: the final single point at its lowest form is magnetic, which lowers it by 0.19 eV in r²SCAN, and it wasn't relaxed in that state. For the Si vacancy, in the perfect crystal: the final single point at its highest point in any direction is magnetic, which lowers it by 0.16 eV in r²SCAN, and it wasn't relaxed in that state. r²SCAN gives CoSi moments here that are probably that functional's error, and which have moved its values at such interfaces by up to about 30%. So the other methods are the better guide.", "r²SCAN": -0.46, "PBEsol": -0.39, "RPBE": -0.32}, {"member": "the Co vacancy", "note": "For the Co vacancy, at the interface: in r²SCAN, the cell without the defect is magnetic, which may be an artefact. For the Co vacancy, at the interface: the final single point at its lowest form is magnetic, which lowers it by 0.28 eV in r²SCAN, and it wasn't relaxed in that state. For the Co vacancy, at the interface: the final single point at its highest point along [100] is magnetic, which lowers it by 0.37 eV in r²SCAN, and it wasn't relaxed in that state. For the Co vacancy, in the perfect crystal: the final single point at its highest point in any direction may be in another electronic state than the one that was relaxed, or differ by its mesh. Its largest force is 0.56 eV/Å. r²SCAN gives CoSi moments here that are probably that functional's error, and which have moved its values at such interfaces by up to about 30%. So the other methods are the better guide.", "r²SCAN": -1.67, "PBEsol": -1.4, "RPBE": -1.38}], "agreement": {"margin": 0.05, "all methods": {"on_each_member's_sign": {"agree": 2, "disagree": 0}, "on_each_pair's_order": {"agree": 1, "disagree": 0}}, "PBEsol against r²SCAN": {"on_each_member's_sign": {"agree": 2, "disagree": 0}, "on_each_pair's_order": {"agree": 1, "disagree": 0}, "mean_difference": 0.17, "mean_absolute_difference_as_percent_of_the_mean_size": 16.0, "mean_absolute_difference_in_changes_between_members_as_percent_of_their_mean_size": 16.5}, "RPBE against r²SCAN": {"on_each_member's_sign": {"agree": 2, "disagree": 0}, "on_each_pair's_order": {"agree": 1, "disagree": 0}, "mean_difference": 0.215, "mean_absolute_difference_as_percent_of_the_mean_size": 20.2, "mean_absolute_difference_in_changes_between_members_as_percent_of_their_mean_size": 12.4}}}]}